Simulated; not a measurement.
{"series": "Thermal ALD on Rh(100) from Rh(CH2CHCHCH2)Cp", "what_changes": "the co-reactant", "about": "These values are gathered from the members' own records, and the series may have further members that aren't given here. A pair of members is compared in the methods that have both. The methods disagree on it if two put it in opposite orders, each by more than any stated margin, and it's otherwise too close to tell if one is within that margin. Signs are counted likewise. A percentage is null where the mean size is within the margin. Agreement between methods doesn't show that they're right.", "quantities": [{"quantity": "the lowest temperature at which the film grows, limited or not, in K", "methods_and_checks": ["Our own mean-field simulations of thermal ALD on one face of the film, every 25 °C from 50 to 650 °C, with rate constants from plane-wave DFT: rev-vdW-DF2's structures and vibrations, and each functional's single points. Doses are 10 Pa of the precursor for 2 s and 100 Pa of each co-reactant for 10 s. optB88-vdW is close kin to rev-vdW-DF2, and RPBE has no dispersion, which can give a molecule a false barrier to landing. The model has only the film's own surface and buries free carbon only where a quantity says so, so it can miss the decomposition that ends a real window. It assumes that by-products never return, so that an uphill cycle can run, that a dose of Si or B limits itself, and that just one layer of a compound film can react in a cycle, and mixes freely. It also assumes that H and a co-reactant's own species don't crowd the precursor's, though in DFT's layers they do. Many windows rest on that, so a note gives rev-vdW-DF2's value with shared crowding where it differs. Each cycle has its own list of steps, whose choice can change a carbon-bearing precursor's growth hundreds of times, and decide whether there is any. A full layer can jam, since a step's products need their whole size in it, which can give a false lack of growth. Growth can be very sensitive to those sizes: making one residue 7% smaller cut one cycle's a hundredfold, and giving fragments that differ only in H their own sizes, in place of one, moved some onsets by over 200 K, in several functionals alike. Growth counts as the film's where it's near its composition, the precursor doesn't go on depositing with its residues, and no one foreign solid stays favoured, with over one atom a nm² of its foreign elements on the face, through all the doses (in unlimited growth, the precursor's) of the last cycle, or of most of the last ones where they swing. One usually is after some dose, so a real film may be impure. Growth doesn't count as self-limited where a longer dose of the precursor, or of a co-reactant with Al or Zn, was found to raise the deposit steeply, to several layers. All four functionals put every checked deposition from a halide, a carbonyl or RuO4 too far uphill, by about half of its enthalpy's mean size, so a lack of growth, or etching, may be false even where they agree. This model missed our pass mark against published processes (70% of each outcome right, and temperatures within 50 K, better than guessing their median and 75% in order). So did an earlier version, whose cases guided its changes. It ran at its own doses, on flat faces, and is fitted to no case, but wasn't built blind to any. Growth counted, self-limited or not, at any temperature that the paper tried, unless one foreign solid stayed favoured. The figures are rev-vdW-DF2's. Its new cases are too few for a pass. Of 6 processes that grew the metal, it grew it in 3, but all of those are just old cases with one more dose. In 6 that grew an oxide or a nitride, it grew no metal, but nothing else either. For 7 precursors, its temperatures of decomposition were a mean 219 K from the published ones (42% of the absolute temperature; +162 K with its sign), or 120 K (23%; +40 K) if their carbon can become graphite, against 85 K for guessing their median. Many of the published ones are only upper bounds, and one is disputed. On the old cases, which are no test of the changes, it grew the metal in 19 of the 24 that did (RPBE in 4, and rev-vdW-DF2 in 2 if every adsorbate crowds every other), and wrongly in 3 of the 11 that didn't. It was off by 78 K (16%; +58 K) in 18 lowest reported temperatures of growth, against 47 K for guessing, and by 267 K (50%; +255 K) in 8 of decomposition, or 126 K (24%; +37 K) with graphite, against 86 K. Temperatures outside 50 to 650 °C count as those ends, and without graphite 9 of the 15 precursors didn't decompose below 650 °C. Most of the processes that grew the metal burn the ligands of Ru, Rh or Ir, and none confirms the model's growth from a chloride, or of a silicide or an aluminide. The model also missed our pass mark on published processes for Co, Cu, Ni, Pt, W and four nitrides, with no silicide or aluminide among them. They were listed beforehand, but the model was then changed after runs on closely related cycles, and a few weren't calculated. In rev-vdW-DF2 it grew the metal in 13 of 15 that did (7 if every adsorbate crowds every other, and 4 in RPBE), though two of those were only a Cu precursor's own decomposition. The count stayed at 13 until more of nitrogen's steps were added, which made it 14, but that came after these results had been seen, so the gain is no test. It grew the metal in just 2 of 12 more that had been set aside as poorer tests. It grew a conducting nitride in 2 of 10 that did, and only from 450 °C. Of 28 that gave an oxide, another nitride or nothing, it wrongly grew the conductor in 11 (4 with that crowding), and nothing in 14. With O₂ or O₃ as the only co-reactant, all 12 processes of Co, Cu, Ni and W really gave oxides, but it gave the metal in 7. It was off by a mean 122 K (23% of the absolute temperature; +89 K with its sign) in 11 lowest reported temperatures of growth, most of all on the nitrides, against 79 K for guessing their median. In 11 temperatures of decomposition, many only bounds and none on Cu or Ni, it was off by 264 K (51%; +264 K), or 135 K (26%; +84 K) with graphite, against 66 K. Those figures count as 650 °C the 2 that didn't grow below that, and the 7 that didn't decompose (1 with graphite)."], "members": [{"member": "CH3OH", "note": "None up to 923 K in rev-vdW-DF2, r²SCAN+rVV10, optB88-vdW and RPBE. As the precursor lands, a ligand already lets go of much of its hold on the metal, so its binding includes that, and its first barriers aren't those of the whole molecule. Whether a search finds such a form is partly chance, and can make similar precursors' binding differ by over 2 eV. The precursor's carbon has no sink in the model's main runs, so any that stays shuts the face, and limits the growth by assumption. A lack of deposition by the precursor alone, or a window's upper end, is therefore no sign that it's stable. In the other limit, if its carbon can also become graphite with no barrier, which may be too easy, the precursor alone first goes on depositing at 275 °C in rev-vdW-DF2. Only bare C atoms and chains become graphite, so any other fragments can jam the face, and delay that by over 100 K. Near or below the simulated amounts of C*, DFT's layers rebuild the face or react, so their saturation is unsure, and a real face may go on reacting."}, {"member": "H2", "note": "None up to 923 K in RPBE. Perhaps lower in optB88-vdW. With shared crowding, 748 K. The cycles already deposit from 323 K in rev-vdW-DF2 (solid C), and only the favouring of that solid keeps this from counting. How much of it would form wasn't calculated. At 350 °C rev-vdW-DF2 favours solid C after Rh(CH2CHCHCH2)Cp, by 1.04 eV an atom. The model keeps such atoms on top, for another dose to remove, so a real film may be less pure, or that solid. As the precursor lands, a ligand already lets go of much of its hold on the metal, so its binding includes that, and its first barriers aren't those of the whole molecule. Whether a search finds such a form is partly chance, and can make similar precursors' binding differ by over 2 eV. The precursor's carbon has no sink in the model's main runs, so any that stays shuts the face, and limits the growth by assumption. A lack of deposition by the precursor alone, or a window's upper end, is therefore no sign that it's stable. In the other limit, if its carbon can also become graphite with no barrier, which may be too easy, the precursor alone first goes on depositing at 275 °C in rev-vdW-DF2. Only bare C atoms and chains become graphite, so any other fragments can jam the face, and delay that by over 100 K. ", "rev-vdW-DF2": 473.0, "r²SCAN+rVV10": 348.0, "optB88-vdW": 323.0}, {"member": "H2O", "note": "With shared crowding, none. The cycles already deposit from 473 K in optB88-vdW (solid C) and 548 K in RPBE (solid C), and only the favouring of that solid keeps this from counting. How much of it would form wasn't calculated. At 325 °C rev-vdW-DF2 favours solid C after Rh(CH2CHCHCH2)Cp, by 0.74 eV an atom. The model keeps such atoms on top, for another dose to remove, so a real film may be less pure, or that solid. As the precursor lands, a ligand already lets go of much of its hold on the metal, so its binding includes that, and its first barriers aren't those of the whole molecule. Whether a search finds such a form is partly chance, and can make similar precursors' binding differ by over 2 eV. The precursor's carbon has no sink in the model's main runs, so any that stays shuts the face, and limits the growth by assumption. A lack of deposition by the precursor alone, or a window's upper end, is therefore no sign that it's stable. In the other limit, if its carbon can also become graphite with no barrier, which may be too easy, the precursor alone first goes on depositing at 275 °C in rev-vdW-DF2. Only bare C atoms and chains become graphite, so any other fragments can jam the face, and delay that by over 100 K. Near or below the simulated amounts of O*, DFT's layers rebuild the face or react, so their saturation is unsure, and a real face may go on reacting.", "rev-vdW-DF2": 498.0, "r²SCAN+rVV10": 548.0, "optB88-vdW": 498.0, "RPBE": 573.0}, {"member": "HCOOH", "note": "With shared crowding, none. The cycles already deposit from 723 K in rev-vdW-DF2 (solid C), 398 K in r²SCAN+rVV10 (solid C) and 673 K in optB88-vdW (solid C), and only the favouring of that solid keeps this from counting. How much of it would form wasn't calculated. As the precursor lands, a ligand already lets go of much of its hold on the metal, so its binding includes that, and its first barriers aren't those of the whole molecule. Whether a search finds such a form is partly chance, and can make similar precursors' binding differ by over 2 eV. The precursor's carbon has no sink in the model's main runs, so any that stays shuts the face, and limits the growth by assumption. A lack of deposition by the precursor alone, or a window's upper end, is therefore no sign that it's stable. In the other limit, if its carbon can also become graphite with no barrier, which may be too easy, the precursor alone first goes on depositing at 275 °C in rev-vdW-DF2. Only bare C atoms and chains become graphite, so any other fragments can jam the face, and delay that by over 100 K. Such swings need the model's uniform layer, and may not be real. Near or below the simulated amounts of C*, DFT's layers rebuild the face or react, so their saturation is unsure, and a real face may go on reacting.", "rev-vdW-DF2": 773.0, "r²SCAN+rVV10": 723.0, "optB88-vdW": 723.0, "RPBE": 848.0}, {"member": "N2H4", "note": "With shared crowding, 798 K. The cycles already deposit from 648 K in rev-vdW-DF2 (solid C), 373 K in r²SCAN+rVV10 (solid C), 423 K in optB88-vdW (solid C) and 723 K in RPBE (solid C), and only the favouring of that solid keeps this from counting. How much of it would form wasn't calculated. As the precursor lands, a ligand already lets go of much of its hold on the metal, so its binding includes that, and its first barriers aren't those of the whole molecule. Whether a search finds such a form is partly chance, and can make similar precursors' binding differ by over 2 eV. The precursor's carbon has no sink in the model's main runs, so any that stays shuts the face, and limits the growth by assumption. A lack of deposition by the precursor alone, or a window's upper end, is therefore no sign that it's stable. In the other limit, if its carbon can also become graphite with no barrier, which may be too easy, the precursor alone first goes on depositing at 275 °C in rev-vdW-DF2. Only bare C atoms and chains become graphite, so any other fragments can jam the face, and delay that by over 100 K. Near or below the simulated amounts of C*, DFT's layers rebuild the face or react, so their saturation is unsure, and a real face may go on reacting.", "rev-vdW-DF2": 698.0, "r²SCAN+rVV10": 723.0, "optB88-vdW": 698.0, "RPBE": 748.0}, {"member": "NH3", "note": "With shared crowding, none. The cycles already deposit from 698 K in rev-vdW-DF2 (solid C), 723 K in r²SCAN+rVV10 (solid C) and 723 K in optB88-vdW (solid C), and only the favouring of that solid keeps this from counting. How much of it would form wasn't calculated. As the precursor lands, a ligand already lets go of much of its hold on the metal, so its binding includes that, and its first barriers aren't those of the whole molecule. Whether a search finds such a form is partly chance, and can make similar precursors' binding differ by over 2 eV. The precursor's carbon has no sink in the model's main runs, so any that stays shuts the face, and limits the growth by assumption. A lack of deposition by the precursor alone, or a window's upper end, is therefore no sign that it's stable. In the other limit, if its carbon can also become graphite with no barrier, which may be too easy, the precursor alone first goes on depositing at 275 °C in rev-vdW-DF2. Only bare C atoms and chains become graphite, so any other fragments can jam the face, and delay that by over 100 K. Near or below the simulated amounts of C* and N*, DFT's layers rebuild the face or react, so their saturation is unsure, and a real face may go on reacting.", "rev-vdW-DF2": 773.0, "r²SCAN+rVV10": 773.0, "optB88-vdW": 798.0, "RPBE": 848.0}, {"member": "O2", "note": "With shared crowding, 548 K. The cycles already deposit from 448 K in optB88-vdW (solid RhO2), and only the favouring of that solid keeps this from counting. How much of it would form wasn't calculated. At 300 °C rev-vdW-DF2 favours solid C after Rh(CH2CHCHCH2)Cp, by 0.98 eV an atom; and RhO2 after O2, by 0.44 eV an atom. The model keeps such atoms on top, for another dose to remove, so a real film may be less pure, or that solid. As the precursor lands, a ligand already lets go of much of its hold on the metal, so its binding includes that, and its first barriers aren't those of the whole molecule. Whether a search finds such a form is partly chance, and can make similar precursors' binding differ by over 2 eV. The precursor's carbon has no sink in the model's main runs, so any that stays shuts the face, and limits the growth by assumption. A lack of deposition by the precursor alone, or a window's upper end, is therefore no sign that it's stable. In the other limit, if its carbon can also become graphite with no barrier, which may be too easy, the precursor alone first goes on depositing at 275 °C in rev-vdW-DF2. Only bare C atoms and chains become graphite, so any other fragments can jam the face, and delay that by over 100 K. RhO2 leaves as fast as its vapour pressure in the model allows at 350 to 425 °C in RPBE. That rate is an upper bound, and the pressure can be several powers of ten off, so any etching, onset or end of growth there is unsure. At 175 °C in rev-vdW-DF2 the cycles don't settle, but swing, and their mean is given. Such swings need the model's uniform layer, and may not be real. Up to 400 °C the film is etched as RhO2 in only some functionals (400 °C in RPBE), so that may be their error. At 400 °C that gas's vapour pressure is about 1e-16 Pa in rev-vdW-DF2, 1e-21 Pa in r²SCAN+rVV10, 1e-17 Pa in optB88-vdW and 1e-4 Pa in RPBE. Near or below the simulated amounts of O*, DFT's layers rebuild the face or react, so their saturation is unsure, and a real face may go on reacting.", "rev-vdW-DF2": 448.0, "r²SCAN+rVV10": 448.0, "optB88-vdW": 473.0, "RPBE": 448.0}, {"member": "O2 and then H2", "note": "Perhaps lower in rev-vdW-DF2, r²SCAN+rVV10 and optB88-vdW. With shared crowding, 498 K. At 250 °C rev-vdW-DF2 favours solid C after Rh(CH2CHCHCH2)Cp, by 0.95 eV an atom; and RhO2 after O2, by 0.48 eV an atom. The model keeps such atoms on top, for another dose to remove, so a real film may be less pure, or that solid. As the precursor lands, a ligand already lets go of much of its hold on the metal, so its binding includes that, and its first barriers aren't those of the whole molecule. Whether a search finds such a form is partly chance, and can make similar precursors' binding differ by over 2 eV. The precursor's carbon has no sink in the model's main runs, so any that stays shuts the face, and limits the growth by assumption. A lack of deposition by the precursor alone, or a window's upper end, is therefore no sign that it's stable. In the other limit, if its carbon can also become graphite with no barrier, which may be too easy, the precursor alone first goes on depositing at 275 °C in rev-vdW-DF2. Only bare C atoms and chains become graphite, so any other fragments can jam the face, and delay that by over 100 K. RhO2 leaves as fast as its vapour pressure in the model allows at 350 to 425 °C in RPBE. That rate is an upper bound, and the pressure can be several powers of ten off, so any etching, onset or end of growth there is unsure. Up to 400 °C the film is etched as RhO2 in only some functionals (400 °C in RPBE), so that may be their error. At 400 °C that gas's vapour pressure is about 1e-16 Pa in rev-vdW-DF2, 1e-21 Pa in r²SCAN+rVV10, 1e-17 Pa in optB88-vdW and 1e-4 Pa in RPBE. Near or below the simulated amounts of O*, DFT's layers rebuild the face or react, so their saturation is unsure, and a real face may go on reacting.", "rev-vdW-DF2": 323.0, "r²SCAN+rVV10": 323.0, "optB88-vdW": 323.0, "RPBE": 398.0}, {"member": "O3", "note": "With shared crowding, 548 K. The cycles already deposit from 448 K in optB88-vdW (solid RhO2), and only the favouring of that solid keeps this from counting. How much of it would form wasn't calculated. At 300 °C rev-vdW-DF2 favours solid C after Rh(CH2CHCHCH2)Cp, by 0.98 eV an atom; and RhO2 after O3, by 0.44 eV an atom. The model keeps such atoms on top, for another dose to remove, so a real film may be less pure, or that solid. As the precursor lands, a ligand already lets go of much of its hold on the metal, so its binding includes that, and its first barriers aren't those of the whole molecule. Whether a search finds such a form is partly chance, and can make similar precursors' binding differ by over 2 eV. The precursor's carbon has no sink in the model's main runs, so any that stays shuts the face, and limits the growth by assumption. A lack of deposition by the precursor alone, or a window's upper end, is therefore no sign that it's stable. In the other limit, if its carbon can also become graphite with no barrier, which may be too easy, the precursor alone first goes on depositing at 275 °C in rev-vdW-DF2. Only bare C atoms and chains become graphite, so any other fragments can jam the face, and delay that by over 100 K. RhO2 leaves as fast as its vapour pressure in the model allows at 350 to 450 °C in RPBE. That rate is an upper bound, and the pressure can be several powers of ten off, so any etching, onset or end of growth there is unsure. At 175 °C in rev-vdW-DF2 the cycles don't settle, but swing, and their mean is given. Such swings need the model's uniform layer, and may not be real. Up to 400 °C the film is etched as RhO2 in only some functionals (400 °C in RPBE), so that may be their error. At 400 °C that gas's vapour pressure is about 1e-16 Pa in rev-vdW-DF2, 1e-21 Pa in r²SCAN+rVV10, 1e-17 Pa in optB88-vdW and 1e-4 Pa in RPBE. Near or below the simulated amounts of O*, DFT's layers rebuild the face or react, so their saturation is unsure, and a real face may go on reacting.", "rev-vdW-DF2": 448.0, "r²SCAN+rVV10": 448.0, "optB88-vdW": 473.0, "RPBE": 448.0}, {"member": "O3 and then H2", "note": "Perhaps lower in rev-vdW-DF2, r²SCAN+rVV10 and optB88-vdW. With shared crowding, 498 K. At 250 °C rev-vdW-DF2 favours solid C after Rh(CH2CHCHCH2)Cp, by 0.95 eV an atom; and RhO2 after O3, by 0.48 eV an atom. The model keeps such atoms on top, for another dose to remove, so a real film may be less pure, or that solid. As the precursor lands, a ligand already lets go of much of its hold on the metal, so its binding includes that, and its first barriers aren't those of the whole molecule. Whether a search finds such a form is partly chance, and can make similar precursors' binding differ by over 2 eV. The precursor's carbon has no sink in the model's main runs, so any that stays shuts the face, and limits the growth by assumption. A lack of deposition by the precursor alone, or a window's upper end, is therefore no sign that it's stable. In the other limit, if its carbon can also become graphite with no barrier, which may be too easy, the precursor alone first goes on depositing at 275 °C in rev-vdW-DF2. Only bare C atoms and chains become graphite, so any other fragments can jam the face, and delay that by over 100 K. RhO2 leaves as fast as its vapour pressure in the model allows at 350 to 450 °C in RPBE. That rate is an upper bound, and the pressure can be several powers of ten off, so any etching, onset or end of growth there is unsure. Up to 400 °C the film is etched as RhO2 in only some functionals (400 °C in RPBE), so that may be their error. At 400 °C that gas's vapour pressure is about 1e-16 Pa in rev-vdW-DF2, 1e-21 Pa in r²SCAN+rVV10, 1e-17 Pa in optB88-vdW and 1e-4 Pa in RPBE. Near or below the simulated amounts of O*, DFT's layers rebuild the face or react, so their saturation is unsure, and a real face may go on reacting.", "rev-vdW-DF2": 323.0, "r²SCAN+rVV10": 323.0, "optB88-vdW": 323.0, "RPBE": 398.0}], "agreement": {"margin": 25.0, "all methods but RPBE": {"on_each_member's_sign": {"agree": 9, "disagree": 0}, "on_each_pair's_order": {"agree": 25, "disagree": 0, "too_close_to_tell": 11}}, "all methods": {"on_each_member's_sign": {"agree": 9, "disagree": 0}, "on_each_pair's_order": {"agree": 25, "disagree": 0, "too_close_to_tell": 11}}, "r²SCAN+rVV10 against rev-vdW-DF2": {"on_each_member's_sign": {"agree": 9, "disagree": 0}, "on_each_pair's_order": {"agree": 27, "disagree": 0, "too_close_to_tell": 9}, "mean_difference": -11.1, "mean_absolute_difference_as_percent_of_the_mean_size": 5.3, "mean_absolute_difference_in_changes_between_members_as_percent_of_their_mean_size": 25.0}, "optB88-vdW against rev-vdW-DF2": {"on_each_member's_sign": {"agree": 9, "disagree": 0}, "on_each_pair's_order": {"agree": 25, "disagree": 0, "too_close_to_tell": 11}, "mean_difference": -13.9, "mean_absolute_difference_as_percent_of_the_mean_size": 5.8, "mean_absolute_difference_in_changes_between_members_as_percent_of_their_mean_size": 26.4}, "RPBE against rev-vdW-DF2": {"on_each_member's_sign": {"agree": 8, "disagree": 0}, "on_each_pair's_order": {"agree": 25, "disagree": 0, "too_close_to_tell": 3}, "mean_difference": 53.1, "mean_absolute_difference_as_percent_of_the_mean_size": 9.9, "mean_absolute_difference_in_changes_between_members_as_percent_of_their_mean_size": 15.7}}}, {"quantity": "the width of the film's window of self-limited growth up to 400 °C, in K (25 for each temperature in it)", "methods_and_checks": ["Our own mean-field simulations of thermal ALD on one face of the film, every 25 °C from 50 to 650 °C, with rate constants from plane-wave DFT: rev-vdW-DF2's structures and vibrations, and each functional's single points. Doses are 10 Pa of the precursor for 2 s and 100 Pa of each co-reactant for 10 s. optB88-vdW is close kin to rev-vdW-DF2, and RPBE has no dispersion, which can give a molecule a false barrier to landing. The model has only the film's own surface and buries free carbon only where a quantity says so, so it can miss the decomposition that ends a real window. It assumes that by-products never return, so that an uphill cycle can run, that a dose of Si or B limits itself, and that just one layer of a compound film can react in a cycle, and mixes freely. It also assumes that H and a co-reactant's own species don't crowd the precursor's, though in DFT's layers they do. Many windows rest on that, so a note gives rev-vdW-DF2's value with shared crowding where it differs. Each cycle has its own list of steps, whose choice can change a carbon-bearing precursor's growth hundreds of times, and decide whether there is any. A full layer can jam, since a step's products need their whole size in it, which can give a false lack of growth. Growth can be very sensitive to those sizes: making one residue 7% smaller cut one cycle's a hundredfold, and giving fragments that differ only in H their own sizes, in place of one, moved some onsets by over 200 K, in several functionals alike. Growth counts as the film's where it's near its composition, the precursor doesn't go on depositing with its residues, and no one foreign solid stays favoured, with over one atom a nm² of its foreign elements on the face, through all the doses (in unlimited growth, the precursor's) of the last cycle, or of most of the last ones where they swing. One usually is after some dose, so a real film may be impure. Growth doesn't count as self-limited where a longer dose of the precursor, or of a co-reactant with Al or Zn, was found to raise the deposit steeply, to several layers. All four functionals put every checked deposition from a halide, a carbonyl or RuO4 too far uphill, by about half of its enthalpy's mean size, so a lack of growth, or etching, may be false even where they agree. This model missed our pass mark against published processes (70% of each outcome right, and temperatures within 50 K, better than guessing their median and 75% in order). So did an earlier version, whose cases guided its changes. It ran at its own doses, on flat faces, and is fitted to no case, but wasn't built blind to any. Growth counted, self-limited or not, at any temperature that the paper tried, unless one foreign solid stayed favoured. The figures are rev-vdW-DF2's. Its new cases are too few for a pass. Of 6 processes that grew the metal, it grew it in 3, but all of those are just old cases with one more dose. In 6 that grew an oxide or a nitride, it grew no metal, but nothing else either. For 7 precursors, its temperatures of decomposition were a mean 219 K from the published ones (42% of the absolute temperature; +162 K with its sign), or 120 K (23%; +40 K) if their carbon can become graphite, against 85 K for guessing their median. Many of the published ones are only upper bounds, and one is disputed. On the old cases, which are no test of the changes, it grew the metal in 19 of the 24 that did (RPBE in 4, and rev-vdW-DF2 in 2 if every adsorbate crowds every other), and wrongly in 3 of the 11 that didn't. It was off by 78 K (16%; +58 K) in 18 lowest reported temperatures of growth, against 47 K for guessing, and by 267 K (50%; +255 K) in 8 of decomposition, or 126 K (24%; +37 K) with graphite, against 86 K. Temperatures outside 50 to 650 °C count as those ends, and without graphite 9 of the 15 precursors didn't decompose below 650 °C. Most of the processes that grew the metal burn the ligands of Ru, Rh or Ir, and none confirms the model's growth from a chloride, or of a silicide or an aluminide. The model also missed our pass mark on published processes for Co, Cu, Ni, Pt, W and four nitrides, with no silicide or aluminide among them. They were listed beforehand, but the model was then changed after runs on closely related cycles, and a few weren't calculated. In rev-vdW-DF2 it grew the metal in 13 of 15 that did (7 if every adsorbate crowds every other, and 4 in RPBE), though two of those were only a Cu precursor's own decomposition. The count stayed at 13 until more of nitrogen's steps were added, which made it 14, but that came after these results had been seen, so the gain is no test. It grew the metal in just 2 of 12 more that had been set aside as poorer tests. It grew a conducting nitride in 2 of 10 that did, and only from 450 °C. Of 28 that gave an oxide, another nitride or nothing, it wrongly grew the conductor in 11 (4 with that crowding), and nothing in 14. With O₂ or O₃ as the only co-reactant, all 12 processes of Co, Cu, Ni and W really gave oxides, but it gave the metal in 7. It was off by a mean 122 K (23% of the absolute temperature; +89 K with its sign) in 11 lowest reported temperatures of growth, most of all on the nitrides, against 79 K for guessing their median. In 11 temperatures of decomposition, many only bounds and none on Cu or Ni, it was off by 264 K (51%; +264 K), or 135 K (26%; +84 K) with graphite, against 66 K. Those figures count as 650 °C the 2 that didn't grow below that, and the 7 that didn't decompose (1 with graphite)."], "members": [{"member": "CH3OH", "note": "As the precursor lands, a ligand already lets go of much of its hold on the metal, so its binding includes that, and its first barriers aren't those of the whole molecule. Whether a search finds such a form is partly chance, and can make similar precursors' binding differ by over 2 eV. The precursor's carbon has no sink in the model's main runs, so any that stays shuts the face, and limits the growth by assumption. A lack of deposition by the precursor alone, or a window's upper end, is therefore no sign that it's stable. In the other limit, if its carbon can also become graphite with no barrier, which may be too easy, the precursor alone first goes on depositing at 275 °C in rev-vdW-DF2. Only bare C atoms and chains become graphite, so any other fragments can jam the face, and delay that by over 100 K. Near or below the simulated amounts of C*, DFT's layers rebuild the face or react, so their saturation is unsure, and a real face may go on reacting.", "rev-vdW-DF2": 0.0, "r²SCAN+rVV10": 0.0, "optB88-vdW": 0.0, "RPBE": 0.0}, {"member": "H2", "note": "With shared crowding, 0 K. The precursor's own deposition leaves 25 K of rev-vdW-DF2's window if its carbon can also become graphite with no barrier. At 350 °C rev-vdW-DF2 favours solid C after Rh(CH2CHCHCH2)Cp, by 1.04 eV an atom. The model keeps such atoms on top, for another dose to remove, so a real film may be less pure, or that solid. As the precursor lands, a ligand already lets go of much of its hold on the metal, so its binding includes that, and its first barriers aren't those of the whole molecule. Whether a search finds such a form is partly chance, and can make similar precursors' binding differ by over 2 eV. The precursor's carbon has no sink in the model's main runs, so any that stays shuts the face, and limits the growth by assumption. A lack of deposition by the precursor alone, or a window's upper end, is therefore no sign that it's stable. In the other limit, if its carbon can also become graphite with no barrier, which may be too easy, the precursor alone first goes on depositing at 275 °C in rev-vdW-DF2. Only bare C atoms and chains become graphite, so any other fragments can jam the face, and delay that by over 100 K. ", "rev-vdW-DF2": 150.0, "r²SCAN+rVV10": 250.0, "optB88-vdW": 75.0, "RPBE": 0.0}, {"member": "H2O", "note": "With shared crowding, 0 K. The precursor's own deposition leaves 50 K of rev-vdW-DF2's window if its carbon can also become graphite with no barrier. At 325 °C rev-vdW-DF2 favours solid C after Rh(CH2CHCHCH2)Cp, by 0.74 eV an atom. The model keeps such atoms on top, for another dose to remove, so a real film may be less pure, or that solid. As the precursor lands, a ligand already lets go of much of its hold on the metal, so its binding includes that, and its first barriers aren't those of the whole molecule. Whether a search finds such a form is partly chance, and can make similar precursors' binding differ by over 2 eV. The precursor's carbon has no sink in the model's main runs, so any that stays shuts the face, and limits the growth by assumption. A lack of deposition by the precursor alone, or a window's upper end, is therefore no sign that it's stable. In the other limit, if its carbon can also become graphite with no barrier, which may be too easy, the precursor alone first goes on depositing at 275 °C in rev-vdW-DF2. Only bare C atoms and chains become graphite, so any other fragments can jam the face, and delay that by over 100 K. Near or below the simulated amounts of O*, DFT's layers rebuild the face or react, so their saturation is unsure, and a real face may go on reacting.", "rev-vdW-DF2": 200.0, "r²SCAN+rVV10": 150.0, "optB88-vdW": 200.0, "RPBE": 125.0}, {"member": "HCOOH", "note": "As the precursor lands, a ligand already lets go of much of its hold on the metal, so its binding includes that, and its first barriers aren't those of the whole molecule. Whether a search finds such a form is partly chance, and can make similar precursors' binding differ by over 2 eV. The precursor's carbon has no sink in the model's main runs, so any that stays shuts the face, and limits the growth by assumption. A lack of deposition by the precursor alone, or a window's upper end, is therefore no sign that it's stable. In the other limit, if its carbon can also become graphite with no barrier, which may be too easy, the precursor alone first goes on depositing at 275 °C in rev-vdW-DF2. Only bare C atoms and chains become graphite, so any other fragments can jam the face, and delay that by over 100 K. Such swings need the model's uniform layer, and may not be real. Near or below the simulated amounts of C*, DFT's layers rebuild the face or react, so their saturation is unsure, and a real face may go on reacting.", "rev-vdW-DF2": 0.0, "r²SCAN+rVV10": 0.0, "optB88-vdW": 0.0, "RPBE": 0.0}, {"member": "N2H4", "note": "As the precursor lands, a ligand already lets go of much of its hold on the metal, so its binding includes that, and its first barriers aren't those of the whole molecule. Whether a search finds such a form is partly chance, and can make similar precursors' binding differ by over 2 eV. The precursor's carbon has no sink in the model's main runs, so any that stays shuts the face, and limits the growth by assumption. A lack of deposition by the precursor alone, or a window's upper end, is therefore no sign that it's stable. In the other limit, if its carbon can also become graphite with no barrier, which may be too easy, the precursor alone first goes on depositing at 275 °C in rev-vdW-DF2. Only bare C atoms and chains become graphite, so any other fragments can jam the face, and delay that by over 100 K. Near or below the simulated amounts of C*, DFT's layers rebuild the face or react, so their saturation is unsure, and a real face may go on reacting.", "rev-vdW-DF2": 0.0, "r²SCAN+rVV10": 0.0, "optB88-vdW": 0.0, "RPBE": 0.0}, {"member": "NH3", "note": "As the precursor lands, a ligand already lets go of much of its hold on the metal, so its binding includes that, and its first barriers aren't those of the whole molecule. Whether a search finds such a form is partly chance, and can make similar precursors' binding differ by over 2 eV. The precursor's carbon has no sink in the model's main runs, so any that stays shuts the face, and limits the growth by assumption. A lack of deposition by the precursor alone, or a window's upper end, is therefore no sign that it's stable. In the other limit, if its carbon can also become graphite with no barrier, which may be too easy, the precursor alone first goes on depositing at 275 °C in rev-vdW-DF2. Only bare C atoms and chains become graphite, so any other fragments can jam the face, and delay that by over 100 K. Near or below the simulated amounts of C* and N*, DFT's layers rebuild the face or react, so their saturation is unsure, and a real face may go on reacting.", "rev-vdW-DF2": 0.0, "r²SCAN+rVV10": 0.0, "optB88-vdW": 0.0, "RPBE": 0.0}, {"member": "O2", "note": "With shared crowding, 125 K. The precursor's own deposition leaves 100 K of rev-vdW-DF2's window if its carbon can also become graphite with no barrier. At 300 °C rev-vdW-DF2 favours solid C after Rh(CH2CHCHCH2)Cp, by 0.98 eV an atom; and RhO2 after O2, by 0.44 eV an atom. The model keeps such atoms on top, for another dose to remove, so a real film may be less pure, or that solid. As the precursor lands, a ligand already lets go of much of its hold on the metal, so its binding includes that, and its first barriers aren't those of the whole molecule. Whether a search finds such a form is partly chance, and can make similar precursors' binding differ by over 2 eV. The precursor's carbon has no sink in the model's main runs, so any that stays shuts the face, and limits the growth by assumption. A lack of deposition by the precursor alone, or a window's upper end, is therefore no sign that it's stable. In the other limit, if its carbon can also become graphite with no barrier, which may be too easy, the precursor alone first goes on depositing at 275 °C in rev-vdW-DF2. Only bare C atoms and chains become graphite, so any other fragments can jam the face, and delay that by over 100 K. RhO2 leaves as fast as its vapour pressure in the model allows at 350 to 425 °C in RPBE. That rate is an upper bound, and the pressure can be several powers of ten off, so any etching, onset or end of growth there is unsure. At 175 °C in rev-vdW-DF2 the cycles don't settle, but swing, and their mean is given. Such swings need the model's uniform layer, and may not be real. Up to 400 °C the film is etched as RhO2 in only some functionals (400 °C in RPBE), so that may be their error. At 400 °C that gas's vapour pressure is about 1e-16 Pa in rev-vdW-DF2, 1e-21 Pa in r²SCAN+rVV10, 1e-17 Pa in optB88-vdW and 1e-4 Pa in RPBE. Near or below the simulated amounts of O*, DFT's layers rebuild the face or react, so their saturation is unsure, and a real face may go on reacting.", "rev-vdW-DF2": 250.0, "r²SCAN+rVV10": 250.0, "optB88-vdW": 225.0, "RPBE": 225.0}, {"member": "O2 and then H2", "note": "With shared crowding, 200 K. The precursor's own deposition leaves 175 K of rev-vdW-DF2's window if its carbon can also become graphite with no barrier. At 250 °C rev-vdW-DF2 favours solid C after Rh(CH2CHCHCH2)Cp, by 0.95 eV an atom; and RhO2 after O2, by 0.48 eV an atom. The model keeps such atoms on top, for another dose to remove, so a real film may be less pure, or that solid. As the precursor lands, a ligand already lets go of much of its hold on the metal, so its binding includes that, and its first barriers aren't those of the whole molecule. Whether a search finds such a form is partly chance, and can make similar precursors' binding differ by over 2 eV. The precursor's carbon has no sink in the model's main runs, so any that stays shuts the face, and limits the growth by assumption. A lack of deposition by the precursor alone, or a window's upper end, is therefore no sign that it's stable. In the other limit, if its carbon can also become graphite with no barrier, which may be too easy, the precursor alone first goes on depositing at 275 °C in rev-vdW-DF2. Only bare C atoms and chains become graphite, so any other fragments can jam the face, and delay that by over 100 K. RhO2 leaves as fast as its vapour pressure in the model allows at 350 to 425 °C in RPBE. That rate is an upper bound, and the pressure can be several powers of ten off, so any etching, onset or end of growth there is unsure. Up to 400 °C the film is etched as RhO2 in only some functionals (400 °C in RPBE), so that may be their error. At 400 °C that gas's vapour pressure is about 1e-16 Pa in rev-vdW-DF2, 1e-21 Pa in r²SCAN+rVV10, 1e-17 Pa in optB88-vdW and 1e-4 Pa in RPBE. Near or below the simulated amounts of O*, DFT's layers rebuild the face or react, so their saturation is unsure, and a real face may go on reacting.", "rev-vdW-DF2": 325.0, "optB88-vdW": 300.0, "RPBE": 275.0}, {"member": "O3", "note": "With shared crowding, 125 K. The precursor's own deposition leaves 100 K of rev-vdW-DF2's window if its carbon can also become graphite with no barrier. At 300 °C rev-vdW-DF2 favours solid C after Rh(CH2CHCHCH2)Cp, by 0.98 eV an atom; and RhO2 after O3, by 0.44 eV an atom. The model keeps such atoms on top, for another dose to remove, so a real film may be less pure, or that solid. As the precursor lands, a ligand already lets go of much of its hold on the metal, so its binding includes that, and its first barriers aren't those of the whole molecule. Whether a search finds such a form is partly chance, and can make similar precursors' binding differ by over 2 eV. The precursor's carbon has no sink in the model's main runs, so any that stays shuts the face, and limits the growth by assumption. A lack of deposition by the precursor alone, or a window's upper end, is therefore no sign that it's stable. In the other limit, if its carbon can also become graphite with no barrier, which may be too easy, the precursor alone first goes on depositing at 275 °C in rev-vdW-DF2. Only bare C atoms and chains become graphite, so any other fragments can jam the face, and delay that by over 100 K. RhO2 leaves as fast as its vapour pressure in the model allows at 350 to 450 °C in RPBE. That rate is an upper bound, and the pressure can be several powers of ten off, so any etching, onset or end of growth there is unsure. At 175 °C in rev-vdW-DF2 the cycles don't settle, but swing, and their mean is given. Such swings need the model's uniform layer, and may not be real. Up to 400 °C the film is etched as RhO2 in only some functionals (400 °C in RPBE), so that may be their error. At 400 °C that gas's vapour pressure is about 1e-16 Pa in rev-vdW-DF2, 1e-21 Pa in r²SCAN+rVV10, 1e-17 Pa in optB88-vdW and 1e-4 Pa in RPBE. Near or below the simulated amounts of O*, DFT's layers rebuild the face or react, so their saturation is unsure, and a real face may go on reacting.", "rev-vdW-DF2": 250.0, "r²SCAN+rVV10": 250.0, "optB88-vdW": 225.0, "RPBE": 225.0}, {"member": "O3 and then H2", "note": "With shared crowding, 200 K. The precursor's own deposition leaves 175 K of rev-vdW-DF2's window if its carbon can also become graphite with no barrier. At 250 °C rev-vdW-DF2 favours solid C after Rh(CH2CHCHCH2)Cp, by 0.95 eV an atom; and RhO2 after O3, by 0.48 eV an atom. The model keeps such atoms on top, for another dose to remove, so a real film may be less pure, or that solid. As the precursor lands, a ligand already lets go of much of its hold on the metal, so its binding includes that, and its first barriers aren't those of the whole molecule. Whether a search finds such a form is partly chance, and can make similar precursors' binding differ by over 2 eV. The precursor's carbon has no sink in the model's main runs, so any that stays shuts the face, and limits the growth by assumption. A lack of deposition by the precursor alone, or a window's upper end, is therefore no sign that it's stable. In the other limit, if its carbon can also become graphite with no barrier, which may be too easy, the precursor alone first goes on depositing at 275 °C in rev-vdW-DF2. Only bare C atoms and chains become graphite, so any other fragments can jam the face, and delay that by over 100 K. RhO2 leaves as fast as its vapour pressure in the model allows at 350 to 450 °C in RPBE. That rate is an upper bound, and the pressure can be several powers of ten off, so any etching, onset or end of growth there is unsure. Up to 400 °C the film is etched as RhO2 in only some functionals (400 °C in RPBE), so that may be their error. At 400 °C that gas's vapour pressure is about 1e-16 Pa in rev-vdW-DF2, 1e-21 Pa in r²SCAN+rVV10, 1e-17 Pa in optB88-vdW and 1e-4 Pa in RPBE. Near or below the simulated amounts of O*, DFT's layers rebuild the face or react, so their saturation is unsure, and a real face may go on reacting.", "rev-vdW-DF2": 325.0, "optB88-vdW": 300.0, "RPBE": 275.0}]}]}